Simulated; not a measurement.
{"series": "Sn in place of W at the dislocations of W", "what_changes": "the dislocation", "about": "These values are gathered from the members' own records, and the series may have further members that aren't given here. A pair of members is compared in the methods that have both. The methods disagree on it if two put it in opposite orders, each by more than any stated margin, and it's otherwise too close to tell if one is within that margin. Signs are counted likewise. A percentage is null where the mean size is within the margin. Agreement between methods doesn't show that they're right.", "quantities": [{"quantity": "the binding energy at the best place found, in eV (positive for attraction)", "methods_and_checks": ["Plane-wave PAW DFT, on periodic arrays of dislocations 1 to 4 nm apart. PBEsol relaxed the structures, or RPBE those of Fe, Co and Ni, and the other methods are single points. This kind of calculation narrowly missed its check against measurements. r²SCAN gave 9 of 13 bindings within a factor of 1.5 (median error 18%), while H in Al, N in Fe, O in Ta and Ag in Al were 36 to 70% too weak. Differences between like cases had 13 of 16 signs right, but a median error of 53%, where 50% was allowed. That covers only the hosts Al, Fe, Ni, Cu, Ag, Ta and W."], "members": [{"member": "1/2⟨111⟩ 71° mixed dislocation", "PBEsol": 1.28, "r²SCAN": 1.31, "RPBE": 1.29}, {"member": "1/2⟨111⟩ edge dislocation", "PBEsol": 1.61, "r²SCAN": 1.69, "RPBE": 1.64}, {"member": "1/2⟨111⟩ screw dislocation", "PBEsol": 0.8, "r²SCAN": 0.85, "RPBE": 0.8}, {"member": "⟨100⟩ edge dislocation", "PBEsol": 1.8, "r²SCAN": 1.76, "RPBE": 1.76}], "agreement": {"margin": 0.03, "all methods": {"on_each_member's_sign": {"agree": 4, "disagree": 0}, "on_each_pair's_order": {"agree": 6, "disagree": 0}}, "r²SCAN against PBEsol": {"on_each_member's_sign": {"agree": 4, "disagree": 0}, "on_each_pair's_order": {"agree": 6, "disagree": 0}, "mean_difference": 0.03, "mean_absolute_difference_as_percent_of_the_mean_size": 3.6, "mean_absolute_difference_in_changes_between_members_as_percent_of_their_mean_size": 11.4}, "RPBE against PBEsol": {"on_each_member's_sign": {"agree": 4, "disagree": 0}, "on_each_pair's_order": {"agree": 6, "disagree": 0}, "mean_difference": 0.0, "mean_absolute_difference_as_percent_of_the_mean_size": 1.5, "mean_absolute_difference_in_changes_between_members_as_percent_of_their_mean_size": 6.6}}}]}